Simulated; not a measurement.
{"material": "P6₃/mmc Nb₂AlC(0001) on P6₃/mmc InSe(0001)", "family": "metals on semiconductors and insulators", "design": {"substrate": "InSe", "film": "Nb2AlC", "fit": 1}, "method": "One abrupt interface between two stoichiometric slabs in vacuum, at 0 K, with the film strained to the substrate. Indices are on the axes of each space group's standard setting. Each crystal was relaxed beforehand in r²SCAN+rVV10 in VASP. The learned potential PET-MAD ranked its faces and endings, and with D3 chose the arrangement, and but for magnetic metals and some other magnets set the film's thinning and inner displacements and each slab's far face, which DFT holds as they are. r²SCAN+rVV10 in our DFT code (PAW, 480 eV, dipole correction) relaxed up to 6 Å on each side of the interface, and the same atoms of each slab alone, for up to three pairs of endings. The values are those of the pair with the highest work of separation less the cost of its two cuts, which is the potential's less what the bare slabs gain in DFT. Band edges are those of the unstrained bulk crystals in HSE06, plus any spin–orbit shift from r²SCAN in VASP, lined up by the atoms' potentials in each slab's middle, and followed to the interface along any field there.", "check_against_measurements": {"summary": "The barriers were compared with published measurements on 249 pairs, whatever face was measured and with a pair's two barriers related by its measured gap, and were 0.45 eV off for electrons and 0.53 for holes (root mean square), with the largest misses on wide gaps. Their differences between two substrates under one metal beat predicting none, though for electrons only narrowly without the gaps of over 5 eV, but those between two metals on one substrate didn't: they were 0.44 eV off against 0.38, though 70% of those measured at 0.2 eV or more had the right sign. The works were compared with those of 62 pairs, mostly from liquid drops on ceramics or glass and then raised by 28% (the median by which the solid metals' calculated surface energies exceed their liquids' measured surface tensions), and were 0.76 J/m² too high on average, most of all on nitrides, SiC and diamond, and their differences were worse than predicting none (1.04 against 0.54 J/m²). The dipole is unchecked. Where two metals' barriers were calculated to differ by 0.65 eV or more, the measured difference was typically a third of that, so a ranking of metals is the calculation's, and may not hold in real contacts. The 25 electron barriers that were calculated at 0.6 eV or less, with 1.5 eV or more for holes, were 0.5 eV too low on average. About a fifth of the library was added after this comparison: most of its magnets, ordered alloys and semimetals, every crystal of over 24 atoms, and those with Pr, Nd or a noble gas. Eleven electron barriers with those metals, seven of them Cr's, were then 0.77 eV off, or 0.43 without Cr on BN, which was 2.2 eV too low. Three more were stopped unfinished.", "properties": {"electron barrier": {"bar": "missed, with an error in a change of substrate of 0.63 eV, against a bar of 0.40 and 1.31 for predicting no change", "least_change_taken_as_resolved": "0.65 eV"}, "hole barrier": {"bar": "missed, with an error in a change of substrate of 0.80 eV, against a bar of 0.40 and 1.71 for predicting no change", "least_change_taken_as_resolved": "0.8 eV"}}, "failed": {"a barrier's change between two metals on one substrate": "an error of 0.44 eV, against a bar of 0.40 and 0.38 for predicting no change", "work of separation": "an error in a change of 1.04 J/m², against a bar of 0.45 and 0.54 for predicting no change"}}, "known_limit": "Against measurements of liquid metals on crystals with a gap, this method's works of separation did worse than predicting no change. They are those of ideal, clean faces, and can be many times the measured ones, above all on diamond, SiC and nitrides.", "warnings": ["Nothing tests how far the two crystals would react in time, or whether this interface could be grown. Other faces, endings or oxygen contents can give very different values."], "caution": "Some of these results are doubtful; see the notes after them.", "substrate": {"formula": "InSe", "space_group": "P6_3/mmc", "lattice_lengths_A": [4.026, 4.026, 16.911], "face": "(0001)", "cells_in_the_ending": 1, "outer_planes_before_relaxing": "Se, In at 1.3 Å", "on_the_relaxed_bare_face": "each element's outermost atom lies at a depth of 0.0 Å for Se and 1.3 Å for In", "hse06_gap_eV": 1.12, "r2scan_rvv10_gap_without_spin_orbit_coupling_eV": 0.81, "spin_orbit_coupling_included": true, "bare_ionisation_energy_eV": 5.69, "bare_electron_affinity_eV": 4.57}, "film": {"formula": "Nb2AlC", "space_group": "P6_3/mmc", "lattice_lengths_A": [3.097, 3.097, 13.922], "face": "(0001)", "cells_in_the_ending": 1, "outer_planes_before_relaxing": "Nb, C at 1.3 Å, Nb at 2.5 Å", "on_the_relaxed_bare_face": "each element's outermost atom lies at a depth of 0.0 Å for Nb, 1.2 Å for C and 4.8 Å for Al", "note": "The lattice lengths are the unstrained crystal's, and the bare levels the strained film's.", "bare_work_function_eV": 4.89}, "fit": "7 cells of Nb₂AlC(0001) on 4 of InSe(0001), with [1-540] along [11-20], in 56.1 Å² and 104 atoms; the film is strained by −1.7% and −1.7% in the plane and +1.5% along its normal", "values": {"electron_barrier_eV": 0.56, "hole_barrier_eV": 0.56, "work_of_separation_J_per_m2": 2.1, "shortest_distance_across_A": 2.53, "interface_dipole_eV": -0.24}, "standard_errors": {}, "definitions": {"electron_barrier_eV": "The substrate's conduction edge less the Fermi level.", "hole_barrier_eV": "The Fermi level less the substrate's valence edge.", "work_of_separation_J_per_m2": "The energy to part the interface into two relaxed slabs, with the film still strained.", "shortest_distance_across_A": "The shortest distance between an atom of the substrate and one of the film.", "interface_dipole_eV": "How far joining raises the film's levels against the substrate's, from where a common vacuum level puts them."}, "search": ["the learned potential PET-MAD, with D3's dispersion, relaxed 32 placings of 2 pairs of endings, and has a work of separation of 2.52 J/m² for this one", "InSe ends, before relaxing and in one cell of its face, in Se, In at 1.3 Å", "Nb₂AlC ends, before relaxing and in one cell of its face, in Nb, C at 1.3 Å, Nb at 2.5 Å"], "other_endings": [], "bonding": "shortest distance across 2.53 Å (Nb–Se, the film's atom first); contacts within 1.17 times their covalent radii and 0.7 Å of both atoms' shortest: Nb–Se 21.4 per nm² at 2.53–2.88 Å", "structure": {"cell_A": [[8.051, 0.0, 0.0], [-4.026, 6.973, 0.0], [0.0, 0.0, 50.4]], "symbols": "Se In In Se Se In In Se Se In In Se Se In In Se Se In In Se Se In In Se Se In In Se Se In In Se Se In In Se Se In In Se Se In In Se Se In In Se Al Nb C Nb Al Nb C Nb Al Nb C Nb Al Nb C Nb Al Nb C Nb Al Nb C Nb Al Nb C Nb Al Nb C Nb Al Nb C Nb Al Nb C Nb Al Nb C Nb Al Nb C Nb Al Nb C Nb Al Nb C Nb", "substrate_atoms": 48, "positions_from_the_learned_potential_A": [[0.01, 2.33, 6.97], [2.02, 1.17, 8.23], [2.01, 1.16, 11.03], [0.0, 2.32, 12.3], [2.01, 1.16, 15.43], [0.0, 2.32, 16.7], [0.0, 2.32, 19.49], [2.01, 1.16, 20.76], [0.0, 2.32, 23.88], [2.03, 1.16, 25.2], [1.71, 3.35, 27.41], [-2.03, 4.22, 29.61], [-2.01, 5.82, 6.97], [0.01, 4.66, 8.23], [0.0, 4.65, 11.03], [-2.01, 5.81, 12.3], [0.0, 4.65, 15.43], [-2.01, 5.81, 16.7], [-2.01, 5.81, 19.49], [0.0, 4.65, 20.76], [-2.01, 5.81, 23.88], [0.02, 4.65, 25.17], [-1.3, 6.03, 27.46], [0.39, 1.92, 29.58], [4.03, 2.33, 6.97], [6.04, 1.17, 8.23], [6.04, 1.16, 11.03], [4.03, 2.32, 12.3], [6.04, 1.16, 15.43], [4.03, 2.32, 16.7], [4.03, 2.32, 19.49], [6.04, 1.16, 20.76], [4.03, 2.32, 23.88], [6.07, 1.15, 25.2], [4.64, 2.46, 27.5], [2.71, 4.99, 29.62], [2.02, 5.82, 6.97], [4.03, 4.66, 8.23], [4.03, 4.65, 11.03], [2.01, 5.81, 12.3], [4.03, 4.65, 15.43], [2.01, 5.81, 16.7], [2.01, 5.81, 19.49], [4.03, 4.65, 20.76], [2.01, 5.81, 23.88], [4.04, 4.64, 25.22], [3.77, 6.81, 27.46], [4.29, 0.28, 29.61], [2.07, 1.94, 43.43], [1.49, 3.6, 41.19], [3.22, 3.27, 39.93], [2.07, 1.94, 38.65], [1.49, 3.61, 36.4], [2.06, 1.95, 34.16], [3.19, 3.3, 32.89], [1.51, 3.57, 31.58], [-0.23, 3.93, 43.43], [-0.81, 5.59, 41.19], [0.92, 5.26, 39.93], [-0.23, 3.94, 38.65], [-0.81, 5.6, 36.4], [-0.22, 3.94, 34.11], [0.92, 5.26, 32.82], [-0.84, 5.61, 31.58], [7.25, 0.94, 43.43], [-1.38, 2.61, 41.19], [0.34, 2.28, 39.93], [7.24, 0.95, 38.65], [-1.38, 2.61, 36.4], [7.22, 0.94, 34.14], [0.34, 2.26, 32.87], [-1.34, 2.62, 31.57], [-2.53, 5.93, 43.43], [0.92, 0.61, 41.19], [2.64, 0.28, 39.93], [-2.53, 5.93, 38.65], [0.92, 0.62, 36.4], [-2.52, 5.91, 34.14], [2.66, 0.29, 32.88], [0.92, 0.61, 31.69], [4.95, 2.94, 43.43], [4.37, 4.6, 41.19], [-1.96, 4.27, 39.93], [4.94, 2.94, 38.65], [4.37, 4.6, 36.4], [4.94, 2.96, 34.14], [-1.94, 4.25, 32.86], [4.37, 4.6, 31.6], [0.35, 6.92, 43.43], [3.79, 1.61, 41.19], [5.52, 1.28, 39.93], [0.34, 6.92, 38.65], [3.79, 1.61, 36.4], [0.35, 6.92, 34.15], [5.51, 1.3, 32.85], [3.79, 1.62, 31.69], [2.65, 4.93, 43.43], [2.07, 6.59, 41.19], [3.79, 6.26, 39.93], [2.64, 4.93, 38.65], [2.07, 6.59, 36.4], [2.63, 4.94, 34.15], [3.78, 6.25, 32.88], [2.03, 6.57, 31.58]], "relaxed_positions_A": [[0.01, 2.33, 6.97], [2.02, 1.17, 8.23], [2.01, 1.16, 11.03], [0.0, 2.32, 12.3], [2.01, 1.16, 15.43], [0.0, 2.32, 16.7], [0.0, 2.32, 19.49], [2.01, 1.16, 20.76], [0.0, 2.32, 23.88], [2.02, 1.17, 25.18], [1.68, 3.3, 27.39], [-1.99, 4.26, 29.57], [-2.01, 5.82, 6.97], [0.01, 4.66, 8.23], [0.0, 4.65, 11.03], [-2.01, 5.81, 12.3], [0.0, 4.65, 15.43], [-2.01, 5.81, 16.7], [-2.01, 5.81, 19.49], [0.0, 4.65, 20.76], [-2.01, 5.81, 23.88], [0.03, 4.64, 25.19], [-1.31, 6.08, 27.46], [0.4, 1.86, 29.53], [4.03, 2.33, 6.97], [6.04, 1.17, 8.23], [6.04, 1.16, 11.03], [4.03, 2.32, 12.3], [6.04, 1.16, 15.43], [4.03, 2.32, 16.7], [4.03, 2.32, 19.49], [6.04, 1.16, 20.76], [4.03, 2.32, 23.88], [6.06, 1.15, 25.23], [4.63, 2.53, 27.51], [2.69, 4.93, 29.59], [2.02, 5.82, 6.97], [4.03, 4.66, 8.23], [4.03, 4.65, 11.03], [2.01, 5.81, 12.3], [4.03, 4.65, 15.43], [2.01, 5.81, 16.7], [2.01, 5.81, 19.49], [4.03, 4.65, 20.76], [2.01, 5.81, 23.88], [4.03, 4.64, 25.23], [3.77, 6.82, 27.42], [4.35, 0.34, 29.57], [2.09, 1.95, 43.42], [1.5, 3.61, 41.17], [3.23, 3.28, 39.91], [2.08, 1.95, 38.64], [1.5, 3.61, 36.38], [2.07, 1.97, 34.13], [3.22, 3.29, 32.85], [1.51, 3.58, 31.56], [-0.21, 3.94, 43.42], [-0.8, 5.6, 41.17], [0.93, 5.27, 39.91], [-0.22, 3.94, 38.64], [-0.8, 5.61, 36.38], [-0.22, 3.95, 34.07], [0.93, 5.26, 32.8], [-0.82, 5.61, 31.55], [7.26, 0.95, 43.42], [-1.37, 2.61, 41.17], [0.35, 2.28, 39.91], [7.25, 0.96, 38.64], [-1.37, 2.62, 36.38], [7.24, 0.95, 34.12], [0.35, 2.27, 32.86], [-1.34, 2.63, 31.52], [-2.51, 5.93, 43.42], [0.93, 0.62, 41.17], [2.65, 0.29, 39.91], [-2.52, 5.94, 38.64], [0.93, 0.62, 36.38], [-2.53, 5.92, 34.11], [2.66, 0.29, 32.89], [0.94, 0.62, 31.69], [4.96, 2.94, 43.42], [4.38, 4.61, 41.17], [-1.95, 4.28, 39.91], [4.95, 2.95, 38.64], [4.38, 4.61, 36.38], [4.95, 2.98, 34.11], [-1.93, 4.26, 32.83], [4.38, 4.61, 31.56], [0.36, 6.93, 43.42], [3.8, 1.62, 41.17], [5.53, 1.29, 39.91], [0.35, 6.93, 38.64], [3.8, 1.62, 36.38], [0.36, 6.93, 34.12], [5.53, 1.3, 32.84], [3.8, 1.6, 31.7], [2.66, 4.94, 43.42], [2.08, 6.6, 41.17], [3.8, 6.27, 39.91], [2.65, 4.94, 38.64], [2.08, 6.6, 36.38], [2.63, 4.95, 34.11], [3.8, 6.26, 32.86], [2.06, 6.57, 31.56]], "largest_force_eV_per_A": 0.05}, "notes_on_the_results": {"warnings": ["The joined cell has rearranged, moving an atom of Se in InSe by 3.4 Å, and another search could end elsewhere."]}, "run_times": ["structure search with the learned potential PET-MAD and D3 (104 atoms): 133 s on 16 vCPUs (AMD EPYC).", "r²SCAN+rVV10 potentials and edges of a bulk crystal in our DFT code (8 atoms): 8 s on 16 vCPUs (Intel Xeon).", "HSE06 band edges of a bulk crystal in our DFT code (8 atoms): 14 s on 16 vCPUs (Intel Xeon).", "r²SCAN+rVV10 relaxation of a slab in our DFT code, 3 runs (48 to 104 atoms): 23 to 203 s each on 16 vCPUs (AMD EPYC).", "r²SCAN+rVV10 single point of a slab in our DFT code (104 atoms): 334 s on 60 vCPUs (Intel Xeon).", "r²SCAN+rVV10 single point of a slab in our DFT code, 2 runs (48 to 56 atoms): 62 to 71 s each on 16 vCPUs (AMD EPYC)."]}